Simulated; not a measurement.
{"material": "P-62m Pd₂Si(10-10) on Fm-3m K₂O(110)", "family": "metals on semiconductors and insulators", "design": {"substrate": "K2O", "film": "Pd2Si", "fit": 1}, "method": "One abrupt interface between two stoichiometric slabs in vacuum, at 0 K, with the film strained to the substrate. Indices are on the axes of each space group's standard setting. Each crystal was relaxed beforehand in r²SCAN+rVV10 in VASP. The learned potential PET-MAD ranked its faces and endings, and with D3 chose the arrangement, and but for magnetic metals and some other magnets set the film's thinning and inner displacements and each slab's far face, which DFT holds as they are. r²SCAN+rVV10 in our DFT code (PAW, 480 eV, dipole correction) relaxed up to 6 Å on each side of the interface, and the same atoms of each slab alone, for up to three pairs of endings. The values are those of the pair whose joined cell has the lowest energy in that DFT, once their unlike far faces are allowed for. The joined cells have the same atoms, and what one far face costs more than another is taken from single points of the same method, on slabs as wide as one repeat of the ending, which have those far faces, as the potential relaxed them, under the same top. Band edges are those of the unstrained bulk crystals in HSE06, plus any spin–orbit shift, lined up by the atoms' potentials in each slab's middle, and followed to the interface along any field there.", "check_against_measurements": {"summary": "The barriers were compared with published measurements on 249 pairs, whatever face was measured and with a pair's two barriers related by its measured gap, and were 0.45 eV off for electrons and 0.53 for holes (root mean square), with the largest misses on wide gaps. Their differences between two substrates under one metal beat predicting none, though for electrons only narrowly without the gaps of over 5 eV, but those between two metals on one substrate didn't: they were 0.44 eV off against 0.38, though 70% of those measured at 0.2 eV or more had the right sign. The works were compared with those of 62 pairs, mostly from liquid drops on ceramics or glass and then raised by 28% (the median by which the solid metals' calculated surface energies exceed their liquids' measured surface tensions), and were 0.76 J/m² too high on average, most of all on nitrides, SiC and diamond, and their differences were worse than predicting none (1.04 against 0.54 J/m²). The dipole is unchecked. Where two metals' barriers were calculated to differ by 0.65 eV or more, the measured difference was typically a third of that, so a ranking of metals is the calculation's, and may not hold in real contacts. The 25 electron barriers that were calculated at 0.6 eV or less, with 1.5 eV or more for holes, were 0.5 eV too low on average. About a fifth of the library was added after this comparison: most of its magnets, ordered alloys and semimetals, every crystal of over 24 atoms, and those with Pr, Nd or a noble gas. Eleven electron barriers with those metals, seven of them Cr's, were then 0.77 eV off, or 0.43 without Cr on BN, which was 2.2 eV too low. Three more were stopped unfinished.", "properties": {"electron barrier": {"bar": "missed, with an error in a change of substrate of 0.63 eV, against a bar of 0.40 and 1.31 for predicting no change", "least_change_taken_as_resolved": "0.65 eV"}, "hole barrier": {"bar": "missed, with an error in a change of substrate of 0.80 eV, against a bar of 0.40 and 1.71 for predicting no change", "least_change_taken_as_resolved": "0.8 eV"}}, "failed": {"a barrier's change between two metals on one substrate": "an error of 0.44 eV, against a bar of 0.40 and 0.38 for predicting no change", "work of separation": "an error in a change of 1.04 J/m², against a bar of 0.45 and 0.54 for predicting no change"}}, "known_limit": "Against measurements of liquid metals on crystals with a gap, this method's works of separation did worse than predicting no change. They are those of ideal, clean faces, and can be many times the measured ones, above all on diamond, SiC and nitrides. Our DFT code often warns that a k-mesh, which is shifted off Γ, lacks the crystal's symmetry. For 107 bulk crystals with that warning, the HSE06 gaps were within 0.1 eV of VASP's. Its effect on the slabs is untested.", "warnings": ["Nothing tests how far the two crystals would react in time, or whether this interface could be grown. Other faces, endings or oxygen contents can give very different values."], "caution": "Some of these results are doubtful; see the notes after them.", "substrate": {"formula": "K2O", "space_group": "Fm-3m", "lattice_lengths_A": [6.331, 6.331, 6.331], "face": "(110)", "cells_in_the_ending": 1, "outer_planes_before_relaxing": "K₂O, K₂O at 2.2 Å", "on_the_relaxed_bare_face": "each element's outermost atom lies at a depth of 0.0 Å for K and 0.3 Å for O", "hse06_gap_eV": 3.22, "r2scan_rvv10_gap_without_spin_orbit_coupling_eV": 2.21, "spin_orbit_coupling_included": false, "bare_ionisation_energy_eV": 3.19, "bare_electron_affinity_eV": -0.02}, "film": {"formula": "Pd2Si", "space_group": "P-62m", "lattice_lengths_A": [6.466, 6.466, 3.492], "face": "(10-10)", "cells_in_the_ending": 1, "outer_planes_before_relaxing": "Pd₂Si, Pd at 1.5 Å, Si at 1.9 Å, Pd at 2.2 Å", "on_the_relaxed_bare_face": "each element's outermost atom lies at a depth of 0.0 Å for Pd and 0.1 Å for Si", "note": "The lattice lengths are the unstrained crystal's, and the bare levels the strained film's.", "bare_work_function_eV": 4.77}, "fit": "4 cells of Pd₂Si(10-10) on 3 of K₂O(110), with [1-210] along [001], in 85.0 Å² and 189 atoms; the film is strained by −2.1% and −3.8% in the plane and +4.2% along its normal", "values": {"electron_barrier_eV": 2.12, "hole_barrier_eV": 1.1, "work_of_separation_J_per_m2": 1.17, "shortest_distance_across_A": 1.63, "interface_dipole_eV": 2.67}, "standard_errors": {}, "definitions": {"electron_barrier_eV": "The substrate's conduction edge less the Fermi level.", "hole_barrier_eV": "The Fermi level less the substrate's valence edge.", "work_of_separation_J_per_m2": "The energy to part the interface into two relaxed slabs, with the film still strained.", "shortest_distance_across_A": "The shortest distance between an atom of the substrate and one of the film.", "interface_dipole_eV": "How far joining raises the film's levels against the substrate's, from where a common vacuum level puts them."}, "search": ["the learned potential PET-MAD, with D3's dispersion, relaxed 30 placings of 3 pairs of endings, and has a work of separation of 1.34 J/m² for this one", "K₂O ends, before relaxing and in one cell of its face, in K₂O, K₂O at 2.2 Å", "Pd₂Si ends, before relaxing and in one cell of its face, in Pd₂Si, Pd at 1.5 Å, Si at 1.9 Å, Pd at 2.2 Å"], "other_endings": null, "bonding": "shortest distance across 1.63 Å (Si–O, the film's atom first); contacts within 1.17 times their covalent radii and 0.7 Å of both atoms' shortest: Si–O 1.2 per nm² at 1.63 Å, Pd–K 12.9 per nm² at 3.12–3.82 Å, Si–K 7.1 per nm² at 3.42–3.47 Å", "structure": {"cell_A": [[0.0, 6.331, 0.0], [-13.431, 0.0, 0.0], [0.0, 0.0, 50.4]], "symbols": "K K O K K O K K O K K O K K O K K O K K O K K O K K O K K O K K O K K O K K O K K O K K O K K O K K O K K O K K O K K O K K O K K O K K O K K O K K O K K O K K O Pd Si Pd Pd Si Pd Pd Pd Si Pd Si Pd Pd Si Pd Pd Pd Si Pd Si Pd Pd Si Pd Pd Pd Si Pd Si Pd Pd Si Pd Pd Pd Si Pd Si Pd Pd Si Pd Pd Pd Si Pd Si Pd Pd Si Pd Pd Pd Si Pd Si Pd Pd Si Pd Pd Pd Si Pd Si Pd Pd Si Pd Pd Pd Si Pd Si Pd Pd Si Pd Pd Pd Si Pd Si Pd Pd Si Pd Pd Pd Si Pd Si Pd Pd Si Pd Pd Pd Si Pd Si Pd Pd Si Pd Pd Pd Si", "substrate_atoms": 81, "positions_from_the_learned_potential_A": [[-6.71, 1.49, 6.82], [-6.71, 4.84, 6.82], [-8.96, 6.33, 7.1], [-8.95, 4.73, 9.15], [-8.96, 1.6, 9.15], [-6.72, 3.17, 9.01], [-6.72, 1.58, 11.36], [-6.72, 4.75, 11.36], [-8.95, 0.0, 11.36], [-8.95, 4.75, 13.6], [-8.95, 1.58, 13.6], [-6.72, 3.17, 13.6], [-6.72, 1.58, 15.84], [-6.72, 4.75, 15.84], [-8.95, 0.0, 15.84], [-8.95, 4.75, 18.08], [-8.95, 1.58, 18.08], [-6.72, 3.17, 18.08], [-6.76, 1.55, 20.37], [-6.76, 4.72, 20.36], [-8.96, 6.3, 20.43], [-8.95, 4.68, 22.79], [-8.96, 1.57, 22.79], [-6.8, 3.13, 22.65], [-6.44, 1.45, 25.07], [-6.23, 4.58, 24.85], [-8.97, 0.02, 25.34], [-2.24, 1.49, 6.82], [-2.23, 4.84, 6.82], [-4.48, 6.33, 7.1], [-4.48, 4.73, 9.15], [-4.48, 1.6, 9.15], [-2.24, 3.17, 9.01], [-2.24, 1.58, 11.36], [-2.24, 4.75, 11.36], [-4.48, 0.0, 11.36], [-4.48, 4.75, 13.6], [-4.48, 1.58, 13.6], [-2.24, 3.17, 13.6], [-2.24, 1.58, 15.84], [-2.24, 4.75, 15.84], [-4.48, 0.0, 15.84], [-4.48, 4.75, 18.08], [-4.48, 1.58, 18.08], [-2.24, 3.17, 18.08], [-2.24, 1.56, 20.28], [-2.23, 4.76, 20.23], [-4.52, 6.33, 20.21], [-4.43, 4.72, 22.35], [-4.46, 1.62, 22.45], [-2.24, 3.18, 22.42], [-2.24, 1.52, 24.89], [-2.23, 4.81, 24.67], [-4.44, 6.31, 24.34], [-11.19, 1.49, 6.82], [-11.19, 4.84, 6.82], [-0.0, 6.33, 7.1], [-13.43, 4.73, 9.15], [-0.0, 1.6, 9.15], [-11.2, 3.17, 9.01], [-11.19, 1.58, 11.36], [-11.19, 4.75, 11.36], [0.0, 0.0, 11.36], [0.0, 4.75, 13.6], [0.0, 1.58, 13.6], [-11.19, 3.17, 13.6], [-11.19, 1.58, 15.84], [-11.19, 4.75, 15.84], [0.0, 0.0, 15.84], [0.0, 4.75, 18.08], [0.0, 1.58, 18.08], [-11.19, 3.17, 18.08], [-11.15, 1.54, 20.36], [-11.14, 4.72, 20.36], [-13.39, 6.32, 20.21], [-0.03, 4.72, 22.35], [-0.02, 1.64, 22.44], [-11.11, 3.13, 22.65], [-11.5, 1.48, 25.09], [-11.64, 4.62, 24.84], [-0.04, 6.31, 24.33], [-7.28, 3.44, 43.58], [-7.28, 5.78, 43.15], [-5.6, 1.21, 42.95], [-5.6, 4.59, 41.63], [-7.27, 2.7, 41.37], [-7.28, 0.38, 40.89], [-5.6, 2.0, 39.35], [-7.28, 4.17, 39.4], [-5.6, 5.86, 39.36], [-7.28, 0.35, 37.82], [-7.28, 2.69, 37.45], [-5.6, 4.56, 37.12], [-5.6, 1.39, 35.83], [-7.28, 5.86, 35.51], [-7.28, 3.51, 35.14], [-5.6, 5.14, 33.56], [-7.28, 1.0, 33.56], [-5.6, 2.7, 33.56], [-7.26, 3.51, 32.01], [-7.31, 5.86, 31.61], [-5.65, 1.35, 31.29], [-5.66, 4.58, 30.02], [-7.43, 2.7, 29.66], [-7.46, 0.34, 29.28], [-5.68, 2.13, 28.14], [-7.44, 4.38, 27.72], [-5.67, 5.96, 27.91], [-10.64, 3.44, 43.58], [-10.64, 5.78, 43.15], [-8.96, 1.21, 42.95], [-8.96, 4.59, 41.63], [-10.63, 2.7, 41.37], [-10.64, 0.38, 40.89], [-8.96, 2.0, 39.35], [-10.64, 4.17, 39.4], [-8.96, 5.86, 39.36], [-10.64, 0.35, 37.82], [-10.64, 2.69, 37.45], [-8.96, 4.56, 37.12], [-8.96, 1.39, 35.83], [-10.64, 5.86, 35.51], [-10.64, 3.51, 35.14], [-8.96, 5.14, 33.56], [-10.64, 1.0, 33.56], [-8.96, 2.7, 33.56], [-10.66, 3.51, 32.02], [-10.61, 5.86, 31.61], [-8.96, 1.41, 31.36], [-8.96, 4.54, 30.12], [-10.49, 2.7, 29.66], [-10.45, 0.34, 29.26], [-8.95, 2.07, 27.78], [-10.49, 4.37, 27.72], [-8.96, 6.05, 26.94], [-0.57, 3.44, 43.58], [-0.56, 5.78, 43.15], [-12.32, 1.21, 42.95], [-12.31, 4.59, 41.63], [-0.56, 2.7, 41.37], [-0.56, 0.38, 40.89], [-12.32, 2.0, 39.35], [-0.56, 4.17, 39.4], [-12.32, 5.86, 39.36], [-0.56, 0.35, 37.82], [-0.56, 2.69, 37.45], [-12.32, 4.56, 37.12], [-12.32, 1.39, 35.83], [-0.56, 5.86, 35.51], [-0.56, 3.51, 35.14], [-12.32, 5.14, 33.56], [-0.56, 1.0, 33.56], [-12.32, 2.7, 33.56], [-0.54, 3.49, 31.98], [-0.55, 5.85, 31.65], [-12.26, 1.34, 31.29], [-12.25, 4.57, 30.01], [-0.55, 2.77, 29.67], [-0.55, 0.37, 29.36], [-12.24, 2.12, 28.14], [-0.54, 4.33, 27.69], [-12.25, 5.96, 27.91], [-3.92, 3.44, 43.58], [-3.92, 5.78, 43.15], [-2.24, 1.21, 42.95], [-2.24, 4.59, 41.63], [-3.91, 2.7, 41.37], [-3.92, 0.38, 40.89], [-2.24, 2.0, 39.35], [-3.92, 4.17, 39.4], [-2.24, 5.86, 39.36], [-3.92, 0.35, 37.82], [-3.92, 2.69, 37.45], [-2.24, 4.56, 37.12], [-2.24, 1.39, 35.83], [-3.92, 5.86, 35.51], [-3.92, 3.51, 35.14], [-2.24, 5.14, 33.56], [-3.92, 1.0, 33.56], [-2.24, 2.7, 33.56], [-3.94, 3.5, 31.98], [-3.95, 5.85, 31.65], [-2.24, 1.36, 31.33], [-2.24, 4.58, 30.05], [-3.94, 2.78, 29.66], [-3.93, 0.37, 29.36], [-2.24, 2.12, 28.08], [-3.95, 4.33, 27.69], [-2.24, 5.97, 27.85]], "relaxed_positions_A": [[-6.71, 1.49, 6.82], [-6.71, 4.84, 6.82], [-8.96, 6.33, 7.1], [-8.95, 4.73, 9.15], [-8.96, 1.6, 9.15], [-6.72, 3.17, 9.01], [-6.72, 1.58, 11.36], [-6.72, 4.75, 11.36], [-8.95, 0.0, 11.36], [-8.95, 4.75, 13.6], [-8.95, 1.58, 13.6], [-6.72, 3.17, 13.6], [-6.72, 1.58, 15.84], [-6.72, 4.75, 15.84], [-8.95, 0.0, 15.84], [-8.95, 4.75, 18.08], [-8.95, 1.58, 18.08], [-6.72, 3.17, 18.08], [-6.76, 1.55, 20.36], [-6.77, 4.71, 20.35], [-8.95, 6.3, 20.46], [-8.95, 4.68, 22.8], [-8.96, 1.56, 22.79], [-6.79, 3.11, 22.66], [-6.42, 1.44, 25.03], [-6.26, 4.58, 24.84], [-8.97, 0.04, 25.34], [-2.24, 1.49, 6.82], [-2.23, 4.84, 6.82], [-4.48, 6.33, 7.1], [-4.48, 4.73, 9.15], [-4.48, 1.6, 9.15], [-2.24, 3.17, 9.01], [-2.24, 1.58, 11.36], [-2.24, 4.75, 11.36], [-4.48, 0.0, 11.36], [-4.48, 4.75, 13.6], [-4.48, 1.58, 13.6], [-2.24, 3.17, 13.6], [-2.24, 1.58, 15.84], [-2.24, 4.75, 15.84], [-4.48, 0.0, 15.84], [-4.48, 4.75, 18.08], [-4.48, 1.58, 18.08], [-2.24, 3.17, 18.08], [-2.24, 1.55, 20.27], [-2.24, 4.75, 20.23], [-4.51, 6.32, 20.21], [-4.44, 4.68, 22.34], [-4.46, 1.59, 22.43], [-2.24, 3.13, 22.44], [-2.24, 1.41, 24.87], [-2.23, 4.72, 24.67], [-4.44, 6.26, 24.33], [-11.19, 1.49, 6.82], [-11.19, 4.84, 6.82], [-0.0, 6.33, 7.1], [-13.43, 4.73, 9.15], [-0.0, 1.6, 9.15], [-11.2, 3.17, 9.01], [-11.19, 1.58, 11.36], [-11.19, 4.75, 11.36], [0.0, 0.0, 11.36], [0.0, 4.75, 13.6], [0.0, 1.58, 13.6], [-11.19, 3.17, 13.6], [-11.19, 1.58, 15.84], [-11.19, 4.75, 15.84], [0.0, 0.0, 15.84], [0.0, 4.75, 18.08], [0.0, 1.58, 18.08], [-11.19, 3.17, 18.08], [-11.15, 1.55, 20.36], [-11.13, 4.72, 20.35], [-13.4, 6.32, 20.21], [-0.03, 4.68, 22.34], [-0.02, 1.59, 22.43], [-11.12, 3.12, 22.66], [-11.51, 1.47, 25.04], [-11.61, 4.62, 24.82], [-0.04, 6.26, 24.33], [-7.28, 3.46, 43.59], [-7.28, 5.8, 43.17], [-5.6, 1.23, 42.96], [-5.6, 4.61, 41.65], [-7.27, 2.72, 41.38], [-7.28, 0.4, 40.9], [-5.6, 2.02, 39.37], [-7.28, 4.19, 39.41], [-5.6, 5.88, 39.37], [-7.28, 0.37, 37.84], [-7.28, 2.71, 37.46], [-5.6, 4.58, 37.14], [-5.6, 1.41, 35.85], [-7.28, 5.88, 35.52], [-7.28, 3.53, 35.15], [-5.6, 5.16, 33.58], [-7.28, 1.02, 33.58], [-5.6, 2.72, 33.58], [-7.26, 3.53, 32.03], [-7.31, 5.89, 31.63], [-5.65, 1.37, 31.29], [-5.66, 4.61, 30.01], [-7.43, 2.74, 29.68], [-7.45, 0.36, 29.29], [-5.69, 2.14, 28.15], [-7.45, 4.4, 27.72], [-5.68, 6.0, 27.89], [-10.64, 3.46, 43.59], [-10.64, 5.8, 43.17], [-8.96, 1.23, 42.96], [-8.96, 4.61, 41.65], [-10.63, 2.72, 41.38], [-10.64, 0.4, 40.9], [-8.96, 2.02, 39.37], [-10.64, 4.19, 39.41], [-8.96, 5.88, 39.37], [-10.64, 0.37, 37.84], [-10.64, 2.71, 37.46], [-8.96, 4.58, 37.14], [-8.96, 1.41, 35.85], [-10.64, 5.88, 35.52], [-10.64, 3.53, 35.15], [-8.96, 5.16, 33.58], [-10.64, 1.02, 33.58], [-8.96, 2.72, 33.58], [-10.66, 3.53, 32.03], [-10.6, 5.89, 31.63], [-8.96, 1.44, 31.35], [-8.96, 4.58, 30.12], [-10.49, 2.74, 29.68], [-10.46, 0.36, 29.29], [-8.96, 2.07, 27.81], [-10.47, 4.39, 27.73], [-8.96, 6.11, 26.95], [-0.57, 3.46, 43.59], [-0.56, 5.8, 43.17], [-12.32, 1.23, 42.96], [-12.32, 4.61, 41.65], [-0.56, 2.72, 41.38], [-0.56, 0.4, 40.9], [-12.32, 2.02, 39.37], [-0.56, 4.19, 39.41], [-12.32, 5.88, 39.37], [-0.56, 0.37, 37.84], [-0.56, 2.71, 37.46], [-12.32, 4.58, 37.14], [-12.32, 1.41, 35.85], [-0.56, 5.88, 35.52], [-0.56, 3.53, 35.15], [-12.32, 5.16, 33.58], [-0.56, 1.02, 33.58], [-12.32, 2.72, 33.58], [-0.55, 3.52, 31.99], [-0.54, 5.87, 31.65], [-12.27, 1.37, 31.29], [-12.25, 4.61, 30.02], [-0.55, 2.8, 29.68], [-0.55, 0.38, 29.36], [-12.23, 2.14, 28.16], [-0.53, 4.35, 27.72], [-12.24, 6.0, 27.89], [-3.92, 3.46, 43.59], [-3.92, 5.8, 43.17], [-2.24, 1.23, 42.96], [-2.24, 4.61, 41.65], [-3.91, 2.72, 41.38], [-3.92, 0.4, 40.9], [-2.24, 2.02, 39.37], [-3.92, 4.19, 39.41], [-2.24, 5.88, 39.37], [-3.92, 0.37, 37.84], [-3.92, 2.71, 37.46], [-2.24, 4.58, 37.14], [-2.24, 1.41, 35.85], [-3.92, 5.88, 35.52], [-3.92, 3.53, 35.15], [-2.24, 5.16, 33.58], [-3.92, 1.02, 33.58], [-2.24, 2.72, 33.58], [-3.94, 3.52, 31.99], [-3.95, 5.87, 31.65], [-2.24, 1.38, 31.33], [-2.24, 4.62, 30.04], [-3.94, 2.8, 29.68], [-3.94, 0.38, 29.36], [-2.24, 2.13, 28.1], [-3.95, 4.35, 27.72], [-2.24, 5.99, 27.87]], "largest_force_eV_per_A": 0.03}, "notes_on_the_results": {"warnings": ["The comparison with measurements ranked the pairs of endings by their works of separation less the learned potential's costs of cutting their faces, and wasn't repeated with this ranking."], "why_null": "Values of other_endings that aren't known to be sound are left out."}, "run_times": ["structure search with the learned potential PET-MAD and D3 (189 atoms): 297 s on 16 vCPUs (AMD EPYC).", "r²SCAN+rVV10 potentials and edges of a bulk crystal in our DFT code (3 atoms): 8 s on 16 vCPUs (AMD EPYC).", "HSE06 band edges of a bulk crystal in our DFT code (3 atoms): 5 s on 16 vCPUs (AMD EPYC).", "r²SCAN+rVV10 relaxation of a slab in our DFT code, 7 runs (81 to 189 atoms): 48 to 2,123 s each on 16 vCPUs (AMD EPYC, Intel Xeon).", "r²SCAN+rVV10 single point of a slab in our DFT code, 3 runs (189 atoms): 658 to 878 s each on 60 vCPUs (Intel Xeon).", "r²SCAN+rVV10 single point of a slab in our DFT code, 4 runs (81 to 108 atoms): 132 to 263 s each on 16 vCPUs (AMD EPYC).", "r²SCAN+rVV10 single points of two or three slabs that differ in their far faces, for the ranking, in our DFT code, 2 runs (27 to 36 atoms): 143 to 774 s each on 16 vCPUs (Intel Xeon).", "HSE06 band edges of K₂O, at listed points and over the zone, in our DFT code (3 atoms): 8 s on 16 vCPUs (Intel Xeon)."]}